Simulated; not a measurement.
{"formula": "GaCr3Se5", "space_group": "C2/m", "property": "lattice thermal conductivity", "of": {"temperature_K": 300}, "method": {"name": "harmonic phonons by finite displacements in r²SCAN", "program": "Our DFT code for the forces and phonopy 4.13 for the interpolation, with our own scripts for the force constants and sums", "known_error": "In our tests of r²SCAN, 11 of 136 crystals with a measured structure had an imaginary mode, and in 7 crystals whose lowest mode was at 20i to 73i cm⁻¹, VASP's lay within 9 cm⁻¹ of it."}, "notes": ["The remaining notes are on the crystal's structure and ground state.", "r²SCAN can choose the wrong magnetic order, or give one to a crystal that really has none."], "caution": "Some of these results are doubtful; see the notes after them.", "structure": {"cell": {"a": 20.248, "b": 3.657, "c": 12.726, "beta": 121.9}, "sites": [["Ga", "4i", 0.2152, 0, 0.2733], ["Cr", "2a", 0, 0, 0], ["Cr", "2c", 0, 0, 0.5], ["Cr", "4i", 0.3363, 0, 0.1131], ["Cr", "4i", 0.4823, 0, 0.7227], ["Se", "4i", 0.0748, 0, 0.8902], ["Se", "4i", 0.0941, 0, 0.4226], ["Se", "4i", 0.2477, 0, 0.8823], ["Se", "4i", 0.4163, 0, 0.8456], ["Se", "4i", 0.4228, 0, 0.3489]], "relaxed_in": "r²SCAN", "starting_structure": "a guess, made by putting other elements into another crystal's structure, and relaxing or resizing it with learned potentials"}, "values": {"conductivity_W_per_m_K": null}, "ground_state": {"method": "r²SCAN", "program": "our DFT code", "energy_above_hull_meV_per_atom": 90, "magnetic_order": "ferromagnetic"}, "notes_on_the_results": {"notes": ["No conductivity was calculated, since the Boltzmann equation needs every phonon to be real.", "With so small a gap the electrons are smeared by 0.15 eV, as a metal's are, which can put some of them across it.", "There are imaginary modes at 4 of the 6 wavevectors that were calculated. The lowest calculated mode is 26i cm⁻¹ at Γ. It has 87% of its kinetic energy on Ga, and moves the atoms mostly along b. Ga moves furthest. So the crystal would distort at 0 K, unless zero-point motion prevents it. Heat can make such a structure stable, which harmonic phonons can't show.", "The remaining notes are on the crystal's structure and ground state.", "Calculated moments can open a gap as narrow as this crystal's in one that is really a metal, as r²SCAN's do in TaSe₂, though a real gap may also be wider."]}, "run_times": {"this_property": ["Our DFT code, r²SCAN single point, 255 runs (spin-polarised): from 44 s (18 atoms, 128 k-points) to 19 min (36 atoms, 160 k-points) on 16 vCPUs, summing to 23 h.", "phonopy, phonon spectrum and thermal properties from given force constants (18 atoms): 2 s on 4 vCPUs (AMD EPYC).", "phonopy, phonon density of states from given force constants (18 atoms): 1 s on 4 vCPUs (AMD EPYC).", "Together these used 370 vCPU-hours."]}}